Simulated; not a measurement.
{"series": "Paramagnetic pairs with a vacancy of O in hafnon, HfSiO₄, at the charge -2", "what_changes": "its partner (a small v is a vacancy)", "about": "These values are gathered from the members' own records, and the series may have further members that aren't given here. A pair of members is compared in the methods that have both. The methods disagree on it if two put it in opposite orders, each by more than any stated margin, and it's otherwise too close to tell if one is within that margin. Signs are counted likewise. A percentage is null where the mean size is within the margin. Agreement between methods doesn't show that they're right.", "quantities": [{"quantity": "the principal hyperfine coupling of ¹⁷⁷Hf, for the shell and along the axis where it's largest in HSE06, in MHz", "methods_and_checks": ["These are calculated by DFT in VASP, in HSE06, a dielectric-dependent PBE0, r²SCAN and PBEsol, all at HSE06's static structure, with no spin–orbit coupling. Even in the hybrids, a small isotropic part can be off by tens of per cent or more for that reason, as each record's tests on radicals show. Each cell has one k-point. For the same spin density a coupling goes as 1/S. Against measured couplings, HSE06's median error in size was 7% for nuclei other than transition-metal guests' own, which passed our check, and 39% for those, which missed it: d³ and d⁵ ions were too small, and the d⁷ and d⁸ ions of Co, Ni and Cu too large."], "members": [{"member": "F_O, S = 1/2", "HSE06": -73.4, "DD-PBE0": -74.4, "r²SCAN": -70.2}, {"member": "H_i, S = 1/2", "HSE06": 87.4, "DD-PBE0": 88.1, "r²SCAN": 83.3}, {"member": "La_Hf, S = 1/2", "HSE06": 194.0, "DD-PBE0": 196.0, "r²SCAN": 192.0}, {"member": "Ti_Hf, S = 1", "note": "the PAW file's error in its metal's a is large", "HSE06": 10.1, "DD-PBE0": 9.76, "r²SCAN": 12.0}]}, {"quantity": "the principal hyperfine coupling of ¹⁷O, for the shell and along the axis where it's largest in HSE06, in MHz", "methods_and_checks": ["These are calculated by DFT in VASP, in HSE06, a dielectric-dependent PBE0, r²SCAN and PBEsol, all at HSE06's static structure, with no spin–orbit coupling. Even in the hybrids, a small isotropic part can be off by tens of per cent or more for that reason, as each record's tests on radicals show. Each cell has one k-point. For the same spin density a coupling goes as 1/S. Against measured couplings, HSE06's median error in size was 7% for nuclei other than transition-metal guests' own, which passed our check, and 39% for those, which missed it: d³ and d⁵ ions were too small, and the d⁷ and d⁸ ions of Co, Ni and Cu too large."], "members": [{"member": "F_O, S = 1/2", "HSE06": -25.3, "DD-PBE0": -25.2, "r²SCAN": -29.0, "PBEsol": -28.5}, {"member": "H_i, S = 1/2", "HSE06": -28.0, "DD-PBE0": -28.1, "r²SCAN": -31.5, "PBEsol": -29.8}, {"member": "La_Hf, S = 1/2", "HSE06": -28.0, "DD-PBE0": -28.4, "r²SCAN": -28.5, "PBEsol": -25.8}, {"member": "Ti_Hf, S = 1", "note": "the PAW file's error in its metal's a is large", "HSE06": -5.84, "DD-PBE0": -5.86, "r²SCAN": -6.39, "PBEsol": -5.93}], "agreement": {"margin": 1.0, "all methods": {"on_each_member's_sign": {"agree": 4, "disagree": 0}, "on_each_pair's_order": {"agree": 4, "disagree": 1, "too_close_to_tell": 1}}, "DD-PBE0 against HSE06": {"on_each_member's_sign": {"agree": 4, "disagree": 0}, "on_each_pair's_order": {"agree": 5, "disagree": 0, "too_close_to_tell": 1}, "mean_difference": -0.105, "mean_absolute_difference_as_percent_of_the_mean_size": 0.7, "mean_absolute_difference_in_changes_between_members_as_percent_of_their_mean_size": 2.3}, "r²SCAN against HSE06": {"on_each_member's_sign": {"agree": 4, "disagree": 0}, "on_each_pair's_order": {"agree": 4, "disagree": 0, "too_close_to_tell": 2}, "mean_difference": -2.06, "mean_absolute_difference_as_percent_of_the_mean_size": 9.5, "mean_absolute_difference_in_changes_between_members_as_percent_of_their_mean_size": 18.1}, "PBEsol against HSE06": {"on_each_member's_sign": {"agree": 4, "disagree": 0}, "on_each_pair's_order": {"agree": 4, "disagree": 1, "too_close_to_tell": 1}, "mean_difference": -0.723, "mean_absolute_difference_as_percent_of_the_mean_size": 8.4, "mean_absolute_difference_in_changes_between_members_as_percent_of_their_mean_size": 25.9}}}, {"quantity": "the principal hyperfine coupling of ²⁹Si, for the shell and along the axis where it's largest in HSE06, in MHz", "methods_and_checks": ["These are calculated by DFT in VASP, in HSE06, a dielectric-dependent PBE0, r²SCAN and PBEsol, all at HSE06's static structure, with no spin–orbit coupling. Even in the hybrids, a small isotropic part can be off by tens of per cent or more for that reason, as each record's tests on radicals show. Each cell has one k-point. For the same spin density a coupling goes as 1/S. Against measured couplings, HSE06's median error in size was 7% for nuclei other than transition-metal guests' own, which passed our check, and 39% for those, which missed it: d³ and d⁵ ions were too small, and the d⁷ and d⁸ ions of Co, Ni and Cu too large."], "members": [{"member": "F_O, S = 1/2", "HSE06": 102.0, "DD-PBE0": 103.0, "r²SCAN": 99.8, "PBEsol": 75.1}, {"member": "H_i, S = 1/2", "HSE06": 60.4, "DD-PBE0": 61.7, "r²SCAN": 59.4, "PBEsol": 29.7}, {"member": "La_Hf, S = 1/2", "HSE06": -104.0, "DD-PBE0": -105.0, "r²SCAN": -92.7, "PBEsol": -109.0}, {"member": "Ti_Hf, S = 1", "note": "the PAW file's error in its metal's a is large", "HSE06": 48.4, "DD-PBE0": 48.6, "r²SCAN": 50.3, "PBEsol": 35.9}], "agreement": {"margin": 1.0, "all methods": {"on_each_member's_sign": {"agree": 4, "disagree": 0}, "on_each_pair's_order": {"agree": 5, "disagree": 1}}, "DD-PBE0 against HSE06": {"on_each_member's_sign": {"agree": 4, "disagree": 0}, "on_each_pair's_order": {"agree": 6, "disagree": 0}, "mean_difference": 0.375, "mean_absolute_difference_as_percent_of_the_mean_size": 1.1, "mean_absolute_difference_in_changes_between_members_as_percent_of_their_mean_size": 1.2}, "r²SCAN against HSE06": {"on_each_member's_sign": {"agree": 4, "disagree": 0}, "on_each_pair's_order": {"agree": 6, "disagree": 0}, "mean_difference": 2.5, "mean_absolute_difference_as_percent_of_the_mean_size": 5.2, "mean_absolute_difference_in_changes_between_members_as_percent_of_their_mean_size": 6.9}, "PBEsol against HSE06": {"on_each_member's_sign": {"agree": 4, "disagree": 0}, "on_each_pair's_order": {"agree": 5, "disagree": 1}, "mean_difference": -18.8, "mean_absolute_difference_as_percent_of_the_mean_size": 23.9, "mean_absolute_difference_in_changes_between_members_as_percent_of_their_mean_size": 14.5}}}]}